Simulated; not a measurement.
{"material": "P6₃/mmc Pm(0001) on P2₁/c Ba₂Bi₂O₅(100)", "family": "metals on semiconductors and insulators", "design": {"substrate": "Ba2Bi2O5", "film": "Pm", "fit": 1}, "method": "One abrupt interface between two stoichiometric slabs in vacuum, at 0 K, with the film strained to the substrate. Indices are on the axes of each space group's standard setting. Each crystal was relaxed beforehand in r²SCAN+rVV10 in VASP. The learned potential PET-MAD ranked its faces and endings, and with D3 chose the arrangement, and but for magnetic metals and some other magnets set the film's thinning and inner displacements and each slab's far face, which DFT holds as they are. r²SCAN+rVV10 in our DFT code (PAW, 480 eV, dipole correction) relaxed up to 6 Å on each side of the interface, and the same atoms of each slab alone, for up to three pairs of endings. The values are those of the pair with the highest work of separation less the cost of its two cuts, which is the potential's less what the bare slabs gain in DFT. Band edges are those of the unstrained bulk crystals in HSE06, plus any spin–orbit shift from r²SCAN in VASP, lined up by the atoms' potentials in each slab's middle, and followed to the interface along any field there.", "check_against_measurements": {"summary": "The barriers were compared with published measurements on 249 pairs, whatever face was measured and with a pair's two barriers related by its measured gap, and were 0.45 eV off for electrons and 0.53 for holes (root mean square), with the largest misses on wide gaps. Their differences between two substrates under one metal beat predicting none, though for electrons only narrowly without the gaps of over 5 eV, but those between two metals on one substrate didn't: they were 0.44 eV off against 0.38, though 70% of those measured at 0.2 eV or more had the right sign. The works were compared with those of 62 pairs, mostly from liquid drops on ceramics or glass and then raised by 28% (the median by which the solid metals' calculated surface energies exceed their liquids' measured surface tensions), and were 0.76 J/m² too high on average, most of all on nitrides, SiC and diamond, and their differences were worse than predicting none (1.04 against 0.54 J/m²). The dipole is unchecked. Where two metals' barriers were calculated to differ by 0.65 eV or more, the measured difference was typically a third of that, so a ranking of metals is the calculation's, and may not hold in real contacts. The 25 electron barriers that were calculated at 0.6 eV or less, with 1.5 eV or more for holes, were 0.5 eV too low on average. About a fifth of the library was added after this comparison: most of its magnets, ordered alloys and semimetals, every crystal of over 24 atoms, and those with Pr, Nd or a noble gas. Eleven electron barriers with those metals, seven of them Cr's, were then 0.77 eV off, or 0.43 without Cr on BN, which was 2.2 eV too low. Three more were stopped unfinished.", "properties": {"electron barrier": {"bar": "missed, with an error in a change of substrate of 0.63 eV, against a bar of 0.40 and 1.31 for predicting no change", "least_change_taken_as_resolved": "0.65 eV"}, "hole barrier": {"bar": "missed, with an error in a change of substrate of 0.80 eV, against a bar of 0.40 and 1.71 for predicting no change", "least_change_taken_as_resolved": "0.8 eV"}}, "failed": {"a barrier's change between two metals on one substrate": "an error of 0.44 eV, against a bar of 0.40 and 0.38 for predicting no change", "work of separation": "an error in a change of 1.04 J/m², against a bar of 0.45 and 0.54 for predicting no change"}}, "known_limit": "Against measurements of liquid metals on crystals with a gap, this method's works of separation did worse than predicting no change. They are those of ideal, clean faces, and can be many times the measured ones, above all on diamond, SiC and nitrides.", "warnings": ["The 4f electrons of Pm are held in the core, as for a trivalent atom, by pslibrary's PAW files with an added f projector that was set by agreement with VASP.", "Nothing tests how far the two crystals would react in time, or whether this interface could be grown. Other faces, endings or oxygen contents can give very different values."], "caution": "Some of these results are doubtful; see the notes after them.", "substrate": {"formula": "Ba2Bi2O5", "space_group": "P2_1/c", "lattice_lengths_A": [7.339, 7.543, 6.07], "face": "(100)", "cells_in_the_ending": 1, "outer_planes_before_relaxing": "O, Bi₂ at 0.9 Å, O₄ at 2.2 Å, Ba₂ at 2.6 Å (the cut goes through a plane of O₂, and leaves it partly filled, with O)", "on_the_relaxed_bare_face": "each element's outermost atom lies at a depth of 0.0 Å for O, 0.4 Å for Bi and 2.2 Å for Ba", "hse06_gap_eV": 2.73, "r2scan_rvv10_gap_without_spin_orbit_coupling_eV": 2.18, "spin_orbit_coupling_included": true, "bare_ionisation_energy_eV": 5.42, "bare_electron_affinity_eV": 2.69}, "film": {"formula": "Pm", "space_group": "P6_3/mmc", "lattice_lengths_A": [3.66, 3.66, 11.747], "face": "(0001)", "cells_in_the_ending": 1, "outer_planes_before_relaxing": "Pm, Pm at 2.9 Å", "note": "The lattice lengths are the unstrained crystal's, and the bare levels the strained film's.", "bare_work_function_eV": 3.37}, "fit": "4 cells of Pm(0001) on 1 of Ba₂Bi₂O₅(100), with [1-100] along [001], in 45.8 Å² and 70 atoms; the film is strained by +3.0% and −4.3% in the plane and +1.0% along its normal", "values": {"electron_barrier_eV": 0.51, "hole_barrier_eV": 2.22, "work_of_separation_J_per_m2": 2.35, "shortest_distance_across_A": 2.25, "interface_dipole_eV": 0.17}, "standard_errors": {}, "definitions": {"electron_barrier_eV": "The substrate's conduction edge less the Fermi level.", "hole_barrier_eV": "The Fermi level less the substrate's valence edge.", "work_of_separation_J_per_m2": "The energy to part the interface into two relaxed slabs, with the film still strained.", "shortest_distance_across_A": "The shortest distance between an atom of the substrate and one of the film.", "interface_dipole_eV": "How far joining raises the film's levels against the substrate's, from where a common vacuum level puts them."}, "search": ["the learned potential PET-MAD, with D3's dispersion, relaxed 32 placings, and has a work of separation of 2.40 J/m² for this one", "Ba₂Bi₂O₅ ends, before relaxing and in one cell of its face, in O, Bi₂ at 0.9 Å, O₄ at 2.2 Å, Ba₂ at 2.6 Å (the cut goes through a plane of O₂, and leaves it partly filled, with O)", "Pm ends, before relaxing and in one cell of its face, in Pm, Pm at 2.9 Å", "the potential has no spin, and was given La in place of Pm"], "other_endings": [], "bonding": "shortest distance across 2.25 Å (Pm–O, the film's atom first); contacts within 1.17 times their covalent radii and 0.7 Å of both atoms' shortest: Pm–O 10.9 per nm² at 2.25–2.45 Å, Pm–Bi 2.2 per nm² at 2.94 Å", "structure": {"cell_A": [[6.07, 0.0, 0.0], [0.0, 7.543, 0.0], [0.0, 0.0, 46.08]], "symbols": "O Bi Bi O O O O Ba Ba Ba Ba O O O O Bi Bi O O Bi Bi O O O O Ba Ba Ba Ba O O O O Bi Bi O O Bi Bi O O O O Ba Ba Ba Ba O O O O Bi Bi O Pm Pm Pm Pm Pm Pm Pm Pm Pm Pm Pm Pm Pm Pm Pm Pm", "substrate_atoms": 54, "positions_from_the_learned_potential_A": [[1.8, 7.07, 6.92], [0.98, 4.94, 7.47], [3.83, 6.72, 7.32], [3.89, 0.67, 8.74], [0.86, 3.2, 8.75], [2.83, 5.27, 8.59], [5.75, 5.82, 8.83], [1.1, 0.7, 9.11], [4.25, 3.17, 9.24], [4.25, 6.97, 11.06], [1.2, 4.37, 11.09], [2.71, 2.03, 11.51], [5.73, 1.79, 11.47], [1.42, 6.91, 11.46], [4.4, 4.45, 11.52], [4.55, 2.85, 12.83], [1.51, 0.92, 12.83], [3.37, 0.0, 13.74], [0.33, 3.77, 13.74], [2.19, 4.69, 14.66], [5.22, 6.62, 14.66], [5.34, 0.66, 15.98], [2.3, 3.11, 15.98], [4.02, 5.54, 16.0], [0.98, 5.77, 16.0], [2.5, 0.58, 16.39], [5.53, 3.19, 16.39], [5.59, 6.96, 18.31], [2.56, 4.35, 18.31], [4.07, 2.0, 18.7], [1.03, 1.77, 18.7], [2.75, 6.88, 18.72], [5.78, 4.44, 18.72], [5.9, 2.85, 20.04], [2.87, 0.92, 20.04], [4.72, 0.0, 20.96], [1.68, 3.77, 20.96], [3.54, 4.69, 21.87], [0.5, 6.62, 21.87], [0.63, 0.6, 23.25], [3.76, 3.05, 23.09], [5.42, 5.52, 23.25], [2.36, 5.64, 23.38], [3.91, 0.61, 23.83], [0.81, 3.11, 23.43], [0.91, 6.79, 25.45], [3.76, 4.28, 25.47], [5.45, 2.46, 25.63], [2.22, 1.93, 25.54], [4.48, 6.72, 26.03], [1.43, 4.52, 27.02], [0.86, 2.38, 27.01], [4.24, 7.2, 28.16], [2.37, 3.06, 30.18], [0.65, 6.76, 39.16], [4.67, 6.76, 36.33], [5.24, 4.46, 33.36], [4.36, 6.51, 31.35], [0.65, 2.99, 39.16], [4.67, 2.99, 36.33], [5.2, 1.1, 33.33], [4.56, 2.63, 30.07], [3.69, 4.87, 39.16], [1.64, 4.87, 36.33], [2.12, 3.14, 32.69], [1.48, 4.96, 29.24], [3.69, 1.1, 39.16], [1.64, 1.1, 36.33], [1.91, 6.7, 33.2], [1.29, 0.94, 29.99]], "relaxed_positions_A": [[1.8, 7.07, 6.92], [0.98, 4.94, 7.47], [3.83, 6.72, 7.32], [3.89, 0.67, 8.74], [0.86, 3.2, 8.75], [2.83, 5.27, 8.59], [5.75, 5.82, 8.83], [1.1, 0.7, 9.11], [4.25, 3.17, 9.24], [4.25, 6.97, 11.06], [1.2, 4.37, 11.09], [2.71, 2.03, 11.51], [5.73, 1.79, 11.47], [1.42, 6.91, 11.46], [4.4, 4.45, 11.52], [4.55, 2.85, 12.83], [1.51, 0.92, 12.83], [3.37, 0.0, 13.74], [0.33, 3.77, 13.74], [2.19, 4.69, 14.66], [5.22, 6.62, 14.66], [5.34, 0.66, 15.98], [2.3, 3.11, 15.98], [4.02, 5.54, 16.0], [0.98, 5.77, 16.0], [2.5, 0.58, 16.39], [5.53, 3.19, 16.39], [5.59, 6.96, 18.31], [2.56, 4.35, 18.31], [4.07, 2.0, 18.7], [1.03, 1.77, 18.7], [2.75, 6.88, 18.72], [5.78, 4.44, 18.72], [5.9, 2.85, 20.04], [2.87, 0.92, 20.04], [4.72, 0.0, 20.96], [1.68, 3.77, 20.96], [3.54, 4.69, 21.87], [0.5, 6.62, 21.87], [0.67, 0.61, 23.21], [3.8, 3.06, 23.08], [5.4, 5.55, 23.24], [2.33, 5.63, 23.34], [3.87, 0.63, 23.82], [0.78, 3.12, 23.47], [0.9, 6.78, 25.42], [3.74, 4.2, 25.54], [5.42, 2.32, 25.61], [2.18, 1.98, 25.5], [4.38, 6.72, 25.95], [1.37, 4.53, 26.98], [0.8, 2.34, 27.03], [4.28, 7.16, 28.02], [2.05, 3.1, 30.35], [-0.23, 6.77, 39.09], [3.79, 6.76, 36.26], [4.72, 4.84, 33.52], [4.23, 6.76, 30.93], [-0.23, 2.99, 39.09], [3.79, 2.99, 36.26], [4.71, 1.27, 33.47], [4.31, 3.01, 30.46], [2.8, 4.88, 39.09], [0.75, 4.88, 36.26], [1.65, 3.14, 32.77], [1.21, 4.89, 29.2], [2.8, 1.11, 39.09], [0.75, 1.11, 36.26], [1.47, 6.81, 33.07], [1.22, 1.05, 29.86]], "largest_force_eV_per_A": 0.055}, "notes_on_the_results": {"warnings": ["Ba₂Bi₂O₅'s bare levels, and so the dipole, are those of its partly filled plane, and may be far from a real surface's. So may the line-up, where the crystals hardly bond.", "The joined cell has rearranged, moving an atom of O in Ba₂Bi₂O₅ by 2.5 Å, and another search could end elsewhere.", "The crystals have begun to react or mix, and the values include that. These atoms have lost at least half of their shortest bonds to their own crystal, and are bonded to the other: 1 Bi of Ba₂Bi₂O₅ (from O to Pm) and 1 O of Ba₂Bi₂O₅ (from Bi to Pm).", "In the joined cell, through much of the slab of Pm, some distances between neighbours have changed by about 0.4 Å beyond any strain, so it may no longer have the structure that is named."]}, "run_times": ["structure search with the learned potential PET-MAD and D3 (70 atoms): 155 s on 16 vCPUs (Intel Xeon).", "r²SCAN+rVV10 potentials and edges of a bulk crystal in our DFT code (18 atoms): 12 s on 16 vCPUs (Intel Xeon).", "HSE06 band edges of a bulk crystal in our DFT code (18 atoms): 12 s on 60 vCPUs (AMD EPYC).", "r²SCAN+rVV10 relaxation of a slab in our DFT code, 3 runs (54 to 70 atoms): 97 to 765 s each on 16 vCPUs (AMD EPYC, Intel Xeon).", "r²SCAN+rVV10 single point of a slab in our DFT code, 2 runs (54 to 70 atoms): 76 to 119 s each on 16 vCPUs (AMD EPYC).", "r²SCAN+rVV10 relaxation of a slab in our DFT code (16 atoms): 232 s on 16 vCPUs (AMD EPYC).", "r²SCAN+rVV10 single point of a slab in our DFT code (16 atoms): 31 s on 16 vCPUs (AMD EPYC)."]}